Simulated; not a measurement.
{"material": "amorphous Al₄₅Si₄₄Sc₁₁ oxynitride with 30% N", "family": "silicate, aluminate and oxynitride glasses", "design": {"Al": 45, "Mg": 0, "Sr": 0, "La": 0, "Y": 0, "Sc": 11, "Ta": 0, "Ti": 0, "nitrogen": 30}, "nominal_atomic_percent": {"Al": 18.03, "Si": 17.63, "Sc": 4.41, "O": 41.95, "N": 17.98}, "method": "One small cell of this glass, which a learned potential quenched from the melt. r²SCAN in the DFT code relaxed the atoms without spin, in a cell whose volume the potential had set, and HSE06 was run on the result. A gap lies between a cell's highest filled and lowest empty levels at Γ, so tail and defect states count. The formation energy is from the elements' crystals and O₂ and N₂ molecules, with no correction. The quench is many orders of magnitude faster than any real melt's, and the glass has no hydrogen or pores, so a deposited film may be denser or lighter. This composition may crystallise, unmix or lose nitrogen when it is really melted.", "check_against_measurements": "None of these values has been checked against measurements.", "atoms_in_the_cell": {"Al": 14, "N": 15, "O": 33, "Sc": 3, "Si": 15}, "shows_crystalline_order": false, "formation_energy_ev_per_atom": -2.403, "r2scan_gap_ev": 3.032, "hse06_gap_ev": 4.223, "relaxation": {"converged": true, "steps": 5, "energy_change_ev": -0.12, "largest_force_left_ev_per_angstrom": 0.045}, "structure_from_the_learned_potential": {"cubic_cell_side_angstrom": 9.888, "positions_angstrom": {"Al": [[0.096, 7.691, 4.514], [0.658, 2.838, 5.21], [6.35, 3.149, 5.942], [6.194, 0.303, 4.537], [9.005, 2.708, 7.73], [6.543, 5.696, 0.725], [6.769, 5.063, 7.887], [3.996, 0.672, 2.153], [7.869, 8.454, 0.634], [1.607, 3.405, 9.699], [7.597, 6.454, 3.32], [4.732, 3.381, 8.63], [1.832, 8.785, 6.174], [3.768, 1.25, 6.113]], "N": [[0.326, 4.584, 1.073], [3.725, 7.451, 3.626], [9.762, 1.707, 6.458], [7.978, 0.748, 4.553], [5.828, 2.098, 9.439], [8.512, 8.864, 6.898], [4.055, 4.649, 4.433], [8.498, 2.592, 9.521], [7.245, 2.264, 2.097], [8.382, 7.001, 4.877], [3.42, 9.402, 5.723], [9.737, 2.659, 3.508], [6.039, 8.604, 5.401], [4.85, 5.449, 1.78], [5.178, 4.224, 6.921]], "O": [[0.929, 7.556, 2.998], [8.026, 5.334, 9.357], [2.555, 9.612, 2.516], [5.335, 0.135, 3.077], [7.475, 5.11, 2.111], [0.445, 4.501, 5.706], [4.009, 0.352, 0.429], [4.062, 2.445, 2.799], [3.924, 1.643, 7.868], [0.484, 9.358, 5.071], [2.572, 2.423, 5.143], [4.24, 7.138, 8.686], [7.559, 0.184, 0.43], [1.201, 8.852, 7.772], [1.433, 2.284, 1.122], [2.356, 7.132, 1.158], [0.384, 3.867, 8.476], [3.189, 3.961, 9.374], [2.576, 5.14, 6.928], [5.63, 4.906, 9.293], [7.648, 3.685, 7.083], [0.128, 6.454, 7.641], [5.417, 1.665, 5.556], [8.321, 7.516, 2.039], [6.041, 6.16, 4.005], [5.582, 9.379, 8.307], [6.713, 6.917, 7.425], [7.134, 3.33, 4.379], [6.504, 7.446, 0.049], [1.408, 7.067, 5.583], [9.321, 7.997, 9.569], [4.311, 6.764, 6.056], [1.95, 4.015, 3.075]], "Sc": [[3.664, 5.87, 0.138], [5.949, 3.717, 2.717], [0.28, 6.746, 1.219]], "Si": [[8.116, 2.153, 3.55], [3.177, 3.321, 3.852], [7.392, 7.812, 6.016], [4.837, 0.788, 9.031], [0.747, 3.283, 2.224], [5.661, 7.795, 8.516], [4.413, 8.132, 5.159], [4.574, 6.006, 3.363], [2.496, 8.025, 2.58], [4.017, 5.189, 6.121], [9.091, 0.308, 5.798], [7.264, 1.769, 0.469], [9.7, 8.073, 7.96], [9.073, 4.141, 9.752], [1.092, 5.711, 6.514]]}}, "structure_relaxed_by_dft": {"cubic_cell_side_angstrom": 9.888, "positions_angstrom": {"Al": [[0.101, 7.702, 4.517], [0.658, 2.853, 5.21], [6.343, 3.144, 5.93], [6.198, 0.296, 4.506], [9.018, 2.694, 7.741], [6.512, 5.698, 0.718], [6.769, 5.05, 7.878], [3.969, 0.662, 2.17], [7.87, 8.463, 0.648], [1.612, 3.386, 9.711], [7.609, 6.435, 3.311], [4.729, 3.373, 8.621], [1.839, 8.796, 6.189], [3.778, 1.25, 6.115]], "N": [[0.331, 4.611, 1.071], [3.751, 7.46, 3.616], [9.788, 1.702, 6.462], [7.978, 0.747, 4.552], [5.814, 2.088, 9.428], [8.528, 8.856, 6.88], [4.057, 4.667, 4.425], [8.499, 2.592, 9.539], [7.234, 2.25, 2.1], [8.389, 6.997, 4.869], [3.421, 9.411, 5.718], [9.732, 2.682, 3.514], [6.042, 8.6, 5.38], [4.845, 5.459, 1.765], [5.185, 4.234, 6.911]], "O": [[0.947, 7.521, 3.01], [8.036, 5.335, 9.327], [2.525, 9.605, 2.541], [5.31, 0.099, 3.073], [7.474, 5.117, 2.077], [0.425, 4.518, 5.714], [4.001, 0.34, 0.445], [4.056, 2.441, 2.809], [3.888, 1.63, 7.877], [0.492, 9.366, 5.068], [2.577, 2.442, 5.136], [4.232, 7.12, 8.716], [7.529, 0.183, 0.429], [1.197, 8.881, 7.782], [1.409, 2.29, 1.143], [2.362, 7.138, 1.16], [0.379, 3.851, 8.493], [3.19, 3.948, 9.378], [2.582, 5.135, 6.908], [5.65, 4.873, 9.291], [7.648, 3.667, 7.08], [0.169, 6.459, 7.661], [5.426, 1.65, 5.563], [8.365, 7.523, 2.046], [6.054, 6.15, 3.986], [5.555, 9.374, 8.304], [6.696, 6.914, 7.414], [7.137, 3.322, 4.367], [6.501, 7.454, 0.064], [1.413, 7.082, 5.598], [9.31, 7.996, 9.561], [4.296, 6.786, 6.064], [1.95, 4.036, 3.077]], "Sc": [[3.642, 5.846, 0.171], [5.974, 3.696, 2.718], [0.297, 6.778, 1.214]], "Si": [[8.122, 2.15, 3.548], [3.184, 3.339, 3.842], [7.39, 7.814, 6.003], [4.811, 0.776, 9.042], [0.745, 3.312, 2.234], [5.648, 7.784, 8.539], [4.414, 8.147, 5.149], [4.585, 6.006, 3.346], [2.508, 8.024, 2.591], [4.026, 5.203, 6.107], [9.097, 0.311, 5.785], [7.252, 1.768, 0.461], [9.708, 8.083, 7.961], [9.071, 4.151, 9.756], [1.103, 5.718, 6.514]]}}, "run_times": ["a learned potential's quench at 7 K/ps in LAMMPS, 4 melts to a run, 4 runs (399 to 402 atoms): 4,499 to 4,594 s each on 4 vCPUs (AMD EPYC).", "a learned potential's quench of 6 small cells in LAMMPS (80 atoms): 318 s on 4 vCPUs (AMD EPYC).", "r²SCAN relaxation, 6 runs (80 to 82 atoms): 16 to 58 s each on 16 vCPUs (AMD EPYC, Intel Xeon).", "r²SCAN single point, 6 runs (80 to 82 atoms): 9 to 18 s each on 16 vCPUs (AMD EPYC, Intel Xeon).", "HSE06 single point, 6 runs (80 to 82 atoms): 13 to 27 s each on 16 vCPUs (AMD EPYC, Intel Xeon)."]}